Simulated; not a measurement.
{"formula": "Sc6Pt13In4", "space_group": "Im-3m", "property": "orbital make-up of the electronic states", "method": {"name": "r²SCAN, with Löwdin's projections of the states", "program": "our DFT code", "known_error": "In our tests on 61 crystals, our DFT code and VASP agreed within 0.05 eV on a centre and 1 point on a share nine times in ten, but another choice of orbitals often changes a share by 10 to 60% of itself, and typically moves a centre by 0.1 eV, or by 0.3 for an early metal's d and 0.7 for a metal's p."}, "notes": ["Our DFT code projects the states on free atoms' orbitals, made orthogonal by Löwdin's method, and our own script averages over energy, so counts and shares are approximate.", "A shell's centre is the mean energy of the middle 80% of its filled states, over all its element's atoms, and its marks are the means around their 10% and 90% points. Its count includes its share of the bonds, so a formally empty shell has one too.", "Energies are from the Fermi level, and states are counted down to −12 eV, or −17 for Sc 3d, In 5s and In 5p. A shell may have gaps between its marks, so its centre is a mean and needn't be a level. Weight in a distant band can pull a mark far out, and the centre too.", "Densities of states are of both spins, and are converged to about 5%, except beside narrow peaks and in dips. Those at the Fermi level are averaged over about 0.1 eV, so beside a steep edge they take in its tail.", "The rest of the states lies in shells that aren't named, such as most elements' outer s, or in no orbital, as between the atoms. Most metals' empty p shells aren't projected on, so their neighbours' counts and shares take in part of that weight.", "The d shell of Sc is wide enough to take in part of the neighbours' states, so its weight in the filled states and at the Fermi level can be too high.", "These states are calculated without spin–orbit coupling, which would split In 5p and Pt 5d."], "values": {"filled_shells": {"Sc 3d": {"electrons_per_atom": 1.7, "centre_eV": -2.83, "lower_mark_eV": -5.9, "upper_mark_eV": -0.5}, "Pt 5d": {"electrons_per_atom": 9.0, "centre_eV": -3.94, "lower_mark_eV": -6.0, "upper_mark_eV": -1.9}, "In 5s": {"electrons_per_atom": 1.3, "centre_eV": -6.68, "lower_mark_eV": -9.1, "upper_mark_eV": -1.7}, "In 5p": {"electrons_per_atom": 2.3, "centre_eV": -4.22, "lower_mark_eV": -7.1, "upper_mark_eV": -0.9}}, "states_at_the_fermi_level_per_eV_per_atom": 0.53, "mean_states_per_eV_per_atom_in_ranges_from_the_fermi_level": {"−1.5 to 0 eV": 0.31, "−0.3 to 0 eV": 0.31, "0 to 0.3 eV": 0.71, "0 to 1.5 eV": 0.69}, "shares_at_the_fermi_level_percent": {"Sc 3d": 36, "Pt 5d": 27, "In 5p": 16, "In 5s": 2, "the rest": 19}, "states_at_the_fermi_level_per_eV_per_atom_of_its_element": {"Sc 3d": 0.73, "Pt 5d": 0.25, "In 5s": 0.066, "In 5p": 0.5}}, "structure": {"cell": {"a": 9.46}, "sites": [["Sc", "12e", 0.2949, 0, 0], ["Pt", "2a", 0, 0, 0], ["Pt", "24h", 0, 0.3469, 0.3469], ["In", "8c", 0.25, 0.25, 0.25]], "relaxed_in": "r²SCAN", "starting_structure": "a guess, made by putting other elements into a known structure and scaling its cell"}, "ground_state": {"method": "r²SCAN", "program": "our DFT code", "energy_above_hull_meV_per_atom": 134, "magnetic_order": "none"}, "notes_on_the_results": {"notes": ["Within 1.5 eV of the Fermi level the density of states, per eV and atom and averaged over about 0.1 eV, is highest (1.08) at +0.65 eV. It stays above half of that from +0.03 to +0.88 eV. Within 1.5 eV of the Fermi level it is lowest (0.22) at −1.40 eV."]}, "run_times": {"this_property": ["Our DFT code, r²SCAN single point with density of states (23 atoms, 6×6×6 k-mesh, 10×10×10 k-mesh for the density of states): 50 s on 16 vCPUs (Intel Xeon)."]}}